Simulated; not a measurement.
{"property": "nucleation of a metal on a surface: a small cluster, flat against heaped", "metal": "Sn", "atoms": 4, "substrate": "Ru(0001), with a quarter layer of O in hcp hollows (2×2)", "series": ["Sn clusters on Ru(0001), with a quarter layer of O in hcp hollows (2×2), by the number of atoms", "Clusters of 4 atoms on Ru(0001), with a quarter layer of O in hcp hollows (2×2), by the metal", "Clusters of 4 Sn atoms, by the substrate"], "slab": "The slab was cut from the bulk crystal, with 4 atomic layers. The lowest 2 are held at the bulk's places. Its cell has 68 atoms.", "method": "Plane-wave PAW DFT, with a dipole correction, a 3×3 k-mesh and 0.15 eV of Gaussian smearing, from which the energies are extrapolated to none. r²SCAN+rVV10 (cutoff 570 eV) chose the structures. RPBE (510 eV) and PBEsol (510 eV) relaxed those again wherever they give a value, with no wider search. All are on r²SCAN+rVV10's lattice. In the DFT code each final energy had a search for lower electronic states with collinear spins, which doesn't try every magnetic order. There is no spin–orbit, zero-point or thermal term, and no vibrations were calculated. The free atom is in each method's lowest state, which needn't be the real atom's.", "search": "The learned potentials PET-MAD-S v1.6.0 and PET-OMat-S v1.0.0 (with D3) and a third one relaxed 450 random, grown and altered starts, and any that split or came within 4.3 Å of its periodic image was dropped. r²SCAN+rVV10 at 450 eV on a 2×2 k-mesh shifted off Γ began to relax 18 of their low structures, and went on with 5, of which 5 had the full settings. A potential also chose some of the relaxations' steps, but every structure here ends on DFT's own forces (at most 0.06 eV/Å, or 0.08 in the other relaxed methods).", "definitions": "A cluster is heaped if an atom sits on top of others, or stands over 1.2 Å above one and clearly further from the slab, so an upright one counts. Any other is called flat, and can be tilted, puckered or even three-dimensional. Either may be a saddle. One under which a bond of the slab has parted counts apart, as reacted. Reactions, alloying and defects weren't searched for. But for their difference, the energies are of the lower of flat and heaped, and a positive binding is a gain.", "known_errors": "This method missed our own marks against measurements. In r²SCAN+rVV10, dimers' binding on metals had a median error of 47% (0.09 eV; always guessing the measured median gives 34%), too strong in 6 of 14, with the right sign in 10 of 11 changes over 0.1 eV. Lone atoms' binding, nearly all on metals, had a median error of 26% (0.53 eV; always guessing the measured median gives 15%), too strong in 21 of 26, with the right sign in 48 of 62 changes over 0.1 eV. Whether the flat cluster of six is the lower gave the observed wetting in 50 of 59 pairs, and wrongly said 'wets' in 9 and 'does not wet' in 0, while guessing that metals alone are wetted gets 50. No nitride, silica or passivated face was among these. A search of twice the effort from another seed, on 25 random pairs of this sort, ended over 0.1 eV lower for 8 of 129 structures and as much higher for 1 (by at most 1.2 eV, or 11% of that one's binding against free atoms). It found 6 forms that the first hadn't, and missed 3. With a denser mesh (and a metal one layer thicker) or a wider sheet, the binding per atom of 12 clusters of four against free atoms moved by at most 0.09 eV (2%). Heaped less flat moved by at most 0.11 eV (10% of its mean size), but for one case whose new search missed the lowest heap, by 2.0 eV.", "doubts": ["Some of these results are doubtful; see the notes after them."], "energies_eV": {"heaped less flat, for the whole cluster (positive if flat is lower)": {"r²SCAN+rVV10": 0.53, "RPBE": 0.42, "PBEsol": 0.57}, "binding per atom, against lone adatoms": {"r²SCAN+rVV10": -0.01, "RPBE": -0.09, "PBEsol": 0.01}, "binding of the last atom, against a lone adatom": {"r²SCAN+rVV10": -0.36, "RPBE": -0.38, "PBEsol": -0.32}, "binding per atom, against free atoms": {"r²SCAN+rVV10": 4.25, "RPBE": 3.37, "PBEsol": 4.4}, "binding against two clusters, of 2 and 2 atoms": {"r²SCAN+rVV10": 0.11, "RPBE": 0.05, "PBEsol": 0.11}}, "agreement_on_the_sign": {"heaped less flat, for the whole cluster (positive if flat is lower)": "all 3 methods agree", "binding per atom, against lone adatoms": "too close to tell, as a value is within 0.04 eV of zero"}, "structures_in_r²SCAN+rVV10": {"surface_cell_ang": [[10.79, 0.0], [-5.39, 9.34]], "flat": {"shape": "planar", "raised_atoms": 0, "distances_between_neighbours_ang": [3.04, 3.18, 3.21, 3.31], "each_atom's_nearest_in_the_slab_ang": ["Ru 2.69, Ru 2.72, Ru 2.93, O 3.00, O 3.02", "Ru 2.68, Ru 2.70, Ru 3.00, O 3.02", "Ru 2.70, Ru 2.78, Ru 2.88, O 2.94", "Ru 2.61, Ru 2.84, Ru 2.87, O 2.97"], "heights_over_the_clean_slab's_highest_atom_but_H_ang": [1.18, 1.19, 1.22, 1.13], "largest_move_of_a_slab_atom_but_H_ang": 0.18, "bader_charge_e": 1.68, "atoms'_Hirshfeld_moments_muB": [0.0, 0.0, 0.0, 0.0], "moment_of_the_cell_muB": 0.0, "work_function_eV": 4.73, "binding_within_the_cluster_lifted_off_and_frozen_eV": 6.55, "binding_of_that_frozen_cluster_to_the_slab_eV": 10.45, "distance_to_its_periodic_image_ang": 4.6, "atoms_from_its_middle_ang": ["Sn -1.24 1.94 0.00", "Sn 2.07 2.00 0.01", "Sn 0.50 -0.76 0.04", "Sn -1.33 -3.19 -0.05"], "nearest_slab_atoms_ang": ["Ru -2.35 -3.71 -2.40", "Ru 1.77 3.33 -2.31", "Ru -1.03 3.32 -2.30", "Ru 1.70 -1.40 -2.29", "Ru 3.09 1.02 -2.29", "Ru -2.36 1.03 -2.30", "Ru -0.96 -1.38 -2.24", "Ru 0.39 -3.64 -2.27", "Ru 0.37 0.99 -2.25", "O 3.20 -0.65 -1.12", "O 0.41 -5.33 -1.14", "O 0.36 4.22 -1.12", "O -2.49 -0.58 -1.10"]}, "heaped": {"shape": "three-dimensional", "raised_atoms": 1, "distances_between_neighbours_ang": [2.93, 2.93, 2.93, 3.32, 3.33, 3.33], "each_atom's_nearest_in_the_slab_ang": ["Ru 4.64", "Ru 2.60, Ru 2.79, Ru 2.79", "Ru 2.60, Ru 2.79, Ru 2.79", "Ru 2.60, Ru 2.79, Ru 2.79"], "heights_over_the_clean_slab's_highest_atom_but_H_ang": [3.32, 1.11, 1.11, 1.11], "largest_move_of_a_slab_atom_but_H_ang": 0.19, "bader_charge_e": 1.21, "atoms'_Hirshfeld_moments_muB": [0.0, 0.0, 0.0, 0.0], "moment_of_the_cell_muB": 0.0, "work_function_eV": 4.38, "binding_within_the_cluster_lifted_off_and_frozen_eV": 7.85, "binding_of_that_frozen_cluster_to_the_slab_eV": 8.62, "distance_to_its_periodic_image_ang": 7.5, "atoms_from_its_middle_ang": ["Sn 0.00 0.00 1.66", "Sn -1.66 -0.96 -0.55", "Sn 0.00 1.92 -0.55", "Sn 1.66 -0.96 -0.55"], "nearest_slab_atoms_ang": ["Ru -2.70 -1.56 -2.86", "Ru 0.00 3.12 -2.86", "Ru 2.70 -1.56 -2.86", "Ru -1.32 0.76 -2.72", "Ru 0.00 -1.53 -2.72", "Ru 1.32 0.76 -2.72", "O 2.86 1.65 -1.62", "O 0.00 -3.30 -1.61", "O -2.86 1.65 -1.62"]}}, "lone_adatom": {"binding_against_the_free_atom_eV": {"r²SCAN+rVV10": 4.26, "RPBE": 3.46, "PBEsol": 4.38}, "in_r²SCAN+rVV10": {"each_atom's_nearest_in_the_slab_ang": ["Ru 2.71, Ru 2.71, Ru 2.72"], "heights_over_the_clean_slab's_highest_atom_but_H_ang": [1.16], "largest_move_of_a_slab_atom_but_H_ang": 0.09, "bader_charge_e": 0.51, "atoms'_Hirshfeld_moments_muB": [0.0], "moment_of_the_cell_muB": 0.0, "work_function_eV": 5.03}}, "free_atom's_unpaired_electrons": {"r²SCAN+rVV10": 2.0, "RPBE": 2.0, "PBEsol": 2.0}, "clean_slab_in_r²SCAN+rVV10": {"work_function_eV": 5.3}, "other_runs": "Those of the lone adatom, the clean slab and the other references are in this pair's record of two atoms, and each smaller cluster's in its own.", "notes_on_the_results": {"doubts": ["The program questioned the state or energy of the free atom in PBEsol (fractionally_occupied_shell).", "The clean slab is magnetic in r²SCAN+rVV10, which may be an artefact, and the energies there include whatever of that magnetism the metal quenches."]}, "run_times": ["relaxations with a learned potential, and not DFT, 5 runs (72 atoms): 1 to 18 s each on one shared H100.", "search for a cluster's structures on the learned potential PET-MAD-S v1.6.0 (72 atoms): 259 s on 8 vCPUs (Intel Xeon).", "search for a cluster's structures on the learned potential PET-OMat-S v1.0.0 (72 atoms): 267 s on 8 vCPUs (AMD EPYC).", "r²SCAN+rVV10 points of a first look at a cluster, in the DFT code, 8 runs (72 atoms): 83 to 318 s each on 8 vCPUs (AMD EPYC, AMD EPYC 9755, Intel Xeon).", "r²SCAN+rVV10 points of a first look at a cluster (first steps chosen on PET-OMat-S v1.0.0, corrected to them), in the DFT code, 5 runs (72 atoms): 97 to 109 s each on 8 vCPUs (AMD EPYC, AMD EPYC 9755, Intel Xeon).", "r²SCAN+rVV10 points of a first look at a cluster (first steps chosen on PET-MAD-S v1.6.0, corrected to them), in the DFT code, 5 runs (72 atoms): 99 to 195 s each on 8 vCPUs (AMD EPYC, AMD EPYC 9755, Intel Xeon).", "r²SCAN+rVV10 points that relax a cluster, with the search for lower states (first steps chosen on PET-MAD-S v1.6.0, corrected to them), in the DFT code (72 atoms): 2,579 s on 16 vCPUs (AMD EPYC).", "r²SCAN+rVV10 points that relax a cluster, with the search for lower states (first steps chosen on PET-OMat-S v1.0.0, corrected to them), in the DFT code, 3 runs (72 atoms): 974 to 3,779 s each on 16 vCPUs (AMD EPYC, Intel Xeon).", "r²SCAN+rVV10 points that relax a cluster, with the search for lower states, in the DFT code (72 atoms): 3,885 s on 16 vCPUs (Intel Xeon).", "RPBE points that relax a cluster, with the search for lower states (first steps chosen on PET-OMat-S v1.0.0, corrected to them), in the DFT code, 2 runs (72 atoms): 460 to 474 s each on 16 vCPUs (AMD EPYC, Intel Xeon).", "PBEsol points that relax a cluster, with the search for lower states (first steps chosen on PET-OMat-S v1.0.0, corrected to them), in the DFT code, 2 runs (72 atoms): 405 to 642 s each on 16 vCPUs (Intel Xeon).", "r²SCAN+rVV10 single points of a cluster lifted off its slab, with the search for lower states, in the DFT code, 2 runs (4 atoms): 96 to 525 s each on 8 vCPUs (AMD EPYC, Intel Xeon)."]}